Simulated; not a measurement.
{"material": "P2₁/m MoTe₂(001) on P3₁21 BeF₂(10-11)", "family": "metals on semiconductors and insulators", "design": {"substrate": "BeF2", "film": "MoTe2 P2_1/m", "fit": 1}, "method": "One abrupt interface between two stoichiometric slabs in vacuum, at 0 K, with the film strained to the substrate. Indices are on the axes of each space group's standard setting. Each crystal was relaxed beforehand in r²SCAN+rVV10 in VASP. The learned potential PET-MAD ranked its faces and endings, and with D3 chose the arrangement, and but for magnetic metals and some other magnets set the film's thinning and inner displacements and each slab's far face, which DFT holds as they are. r²SCAN+rVV10 in our DFT code (PAW, 480 eV, dipole correction) relaxed up to 6 Å on each side of the interface, and the same atoms of each slab alone, for up to three pairs of endings. The values are those of the pair with the highest work of separation less the cost of its two cuts, which is the potential's less what the bare slabs gain in DFT. Band edges are those of the unstrained bulk crystals in HSE06, plus any spin–orbit shift from r²SCAN in VASP, lined up by the atoms' potentials in each slab's middle, and followed to the interface along any field there.", "check_against_measurements": {"summary": "The barriers were compared with published measurements on 249 pairs, whatever face was measured and with a pair's two barriers related by its measured gap, and were 0.45 eV off for electrons and 0.53 for holes (root mean square), with the largest misses on wide gaps. Their differences between two substrates under one metal beat predicting none, though for electrons only narrowly without the gaps of over 5 eV, but those between two metals on one substrate didn't: they were 0.44 eV off against 0.38, though 70% of those measured at 0.2 eV or more had the right sign. The works were compared with those of 62 pairs, mostly from liquid drops on ceramics or glass and then raised by 28% (the median by which the solid metals' calculated surface energies exceed their liquids' measured surface tensions), and were 0.76 J/m² too high on average, most of all on nitrides, SiC and diamond, and their differences were worse than predicting none (1.04 against 0.54 J/m²). The dipole is unchecked. Where two metals' barriers were calculated to differ by 0.65 eV or more, the measured difference was typically a third of that, so a ranking of metals is the calculation's, and may not hold in real contacts. The 25 electron barriers that were calculated at 0.6 eV or less, with 1.5 eV or more for holes, were 0.5 eV too low on average. About a fifth of the library was added after this comparison: most of its magnets, ordered alloys and semimetals, every crystal of over 24 atoms, and those with Pr, Nd or a noble gas. Eleven electron barriers with those metals, seven of them Cr's, were then 0.77 eV off, or 0.43 without Cr on BN, which was 2.2 eV too low. Three more were stopped unfinished.", "properties": {"electron barrier": {"bar": "missed, with an error in a change of substrate of 0.63 eV, against a bar of 0.40 and 1.31 for predicting no change", "least_change_taken_as_resolved": "0.65 eV"}, "hole barrier": {"bar": "missed, with an error in a change of substrate of 0.80 eV, against a bar of 0.40 and 1.71 for predicting no change", "least_change_taken_as_resolved": "0.8 eV"}}, "failed": {"a barrier's change between two metals on one substrate": "an error of 0.44 eV, against a bar of 0.40 and 0.38 for predicting no change", "work of separation": "an error in a change of 1.04 J/m², against a bar of 0.45 and 0.54 for predicting no change"}}, "known_limit": "Against measurements of liquid metals on crystals with a gap, this method's works of separation did worse than predicting no change. They are those of ideal, clean faces, and can be many times the measured ones, above all on diamond, SiC and nitrides.", "warnings": ["Nothing tests how far the two crystals would react in time, or whether this interface could be grown. Other faces, endings or oxygen contents can give very different values."], "caution": "Some of these results are doubtful; see the notes after them.", "substrate": {"formula": "BeF2", "space_group": "P3_121", "lattice_lengths_A": [4.613, 4.613, 5.093], "face": "(10-11)", "cells_in_the_ending": 1, "outer_planes_before_relaxing": "F, BeF₂ at 1.0 Å, BeF at 1.3 Å, BeF at 1.6 Å", "on_the_relaxed_bare_face": "each element's outermost atom lies at a depth of 0.0 Å for F and 1.0 Å for Be", "hse06_gap_eV": 11.07, "r2scan_rvv10_gap_without_spin_orbit_coupling_eV": 9.47, "spin_orbit_coupling_included": false, "bare_ionisation_energy_eV": 12.86, "bare_electron_affinity_eV": 1.79}, "film": {"formula": "MoTe2", "space_group": "P2_1/m", "lattice_lengths_A": [6.331, 3.497, 14.167], "face": "(001)", "cells_in_the_ending": 1, "outer_planes_before_relaxing": "Te, Te at 0.6 Å, Mo₂ at 2.1 Å", "on_the_relaxed_bare_face": "each element's outermost atom lies at a depth of 0.0 Å for Te and 2.0 Å for Mo", "note": "The lattice lengths are the unstrained crystal's, and the bare levels the strained film's.", "bare_work_function_eV": 4.69}, "fit": "4 cells of MoTe₂(001) on 3 of BeF₂(10-11), with [120] along [1-10-1], in 89.6 Å² and 210 atoms; the film is strained by +2.2% and −1.1% in the plane and −0.3% along its normal", "values": {"electron_barrier_eV": 3.48, "hole_barrier_eV": 7.58, "work_of_separation_J_per_m2": 0.25, "shortest_distance_across_A": 3.09, "interface_dipole_eV": -0.58}, "standard_errors": {"electron_barrier_eV": 0.03, "hole_barrier_eV": 0.03, "interface_dipole_eV": 0.01, "shortest_distance_across_A": 0.01}, "definitions": {"electron_barrier_eV": "The substrate's conduction edge less the Fermi level.", "hole_barrier_eV": "The Fermi level less the substrate's valence edge.", "work_of_separation_J_per_m2": "The energy to part the interface into two relaxed slabs, with the film still strained.", "shortest_distance_across_A": "The shortest distance between an atom of the substrate and one of the film.", "interface_dipole_eV": "How far joining raises the film's levels against the substrate's, from where a common vacuum level puts them.", "standard_errors": "Rough allowances for tied endings, a field in a slab, charge in r²SCAN's bands or a semimetal's gap on the k-mesh. They aren't statistical, and leave out the method's own error."}, "search": ["the learned potential PET-MAD, with D3's dispersion, relaxed 32 placings of 2 pairs of endings, and has a work of separation of 0.41 J/m² for this one", "BeF₂ ends, before relaxing and in one cell of its face, in F, BeF₂ at 1.0 Å, BeF at 1.3 Å, BeF at 1.6 Å", "MoTe₂ ends, before relaxing and in one cell of its face, in Te, Te at 0.6 Å, Mo₂ at 2.1 Å"], "other_endings": ["in the same DFT with MoTe₂ ending in another arrangement of the same planes, which ranks 0.00 J/m² behind: electron barrier 3.54 eV, hole barrier 7.53 eV, dipole −0.61 eV and work of separation 0.25 J/m², with a bare work function of 4.72 eV for MoTe₂ and Te–F nearest across (its joined cell's furthest atom, of Be, moved 0.57 Å)", "another pair of endings ties with the first, in this ranking or in the potential's alone, so its values could have come first"], "bonding": "shortest distance across 3.09 Å (Te–Be, the film's atom first); contacts within 1.17 times their covalent radii and 0.7 Å of both atoms' shortest: none", "structure": {"cell_A": [[-6.919, -6.473, 0.0], [6.919, -6.473, 0.0], [0.0, 0.0, 44.8]], "symbols": "F Be F F Be F F Be F F Be F F Be F F Be F F Be F F Be F F Be F F Be F F Be F F Be F F Be F F Be F F Be F F Be F F Be F F Be F F Be F F Be F F Be F F Be F F Be F F Be F F Be F F Be F F Be F F Be F F Be F F Be F F Be F F Be F F Be F F Be F F Be F F Be F F Be F F Be F F Be F F Be F F Be F F Be F F Be F F Be F F Be F F Be F F Be F F Be F F Be F F Be F F Be F F Be F F Be F F Be F Te Te Mo Mo Te Te Te Te Mo Mo Te Te Te Te Mo Mo Te Te Te Te Mo Mo Te Te Te Te Mo Mo Te Te Te Te Mo Mo Te Te Te Te Mo Mo Te Te Te Te Mo Mo Te Te", "substrate_atoms": 162, "positions_from_the_learned_potential_A": [[-1.09, -4.91, 6.92], [5.74, -6.93, 8.24], [-2.87, -3.19, 7.69], [-0.26, -1.61, 7.97], [-1.95, -4.44, 7.97], [4.32, -7.26, 8.41], [1.59, -5.57, 8.47], [3.43, -8.56, 8.49], [-1.21, -4.11, 9.34], [3.33, -8.89, 10.0], [-1.24, -4.47, 10.82], [-0.69, -0.82, 10.85], [-0.34, -5.72, 11.1], [0.18, -2.07, 11.24], [-2.65, -4.81, 11.34], [-0.74, -3.24, 11.62], [1.07, -6.03, 11.62], [3.39, -8.24, 12.45], [1.08, -6.35, 13.13], [3.36, -8.52, 13.97], [-0.7, -4.84, 14.02], [-2.69, -3.3, 14.27], [0.2, -6.06, 14.36], [-0.38, -2.35, 14.45], [3.91, -7.28, 14.7], [-1.25, -3.6, 14.75], [1.08, -5.77, 15.59], [-1.22, -3.88, 16.27], [1.05, -6.06, 17.11], [3.91, -8.85, 17.17], [-0.38, -0.83, 17.41], [-2.11, -3.59, 17.5], [-0.38, -6.36, 17.59], [1.6, -4.81, 17.84], [3.36, -7.6, 17.89], [-1.22, -3.31, 18.73], [3.39, -7.89, 19.42], [-1.23, -3.61, 20.23], [1.52, -6.46, 20.28], [-0.37, -4.84, 20.55], [0.16, -1.11, 20.59], [-2.66, -3.92, 20.74], [-0.67, -2.38, 21.04], [1.04, -5.18, 21.04], [3.45, -7.19, 21.77], [1.12, -5.5, 22.54], [3.49, -7.56, 23.27], [-0.65, -4.09, 23.6], [-2.51, -2.36, 23.36], [0.41, -5.28, 23.92], [-0.18, -1.56, 23.89], [-0.53, -6.54, 24.15], [-1.1, -2.7, 23.64], [1.29, -4.97, 25.03], [3.52, -4.91, 6.92], [-3.48, -6.93, 8.24], [1.74, -3.19, 7.69], [-2.57, -8.08, 7.97], [2.66, -4.44, 7.97], [-4.91, -7.26, 8.41], [-0.72, -12.04, 8.47], [1.13, -2.09, 8.49], [3.4, -4.11, 9.34], [1.03, -2.42, 10.0], [3.38, -4.47, 10.82], [-3.0, -7.29, 10.85], [4.27, -5.72, 11.1], [-2.13, -8.54, 11.24], [1.96, -4.81, 11.34], [-3.04, -9.72, 11.62], [5.69, -6.03, 11.62], [1.08, -1.76, 12.45], [5.7, -6.35, 13.13], [1.05, -2.05, 13.97], [3.91, -4.84, 14.02], [1.93, -3.3, 14.27], [4.81, -6.06, 14.36], [-2.69, -8.82, 14.45], [-5.31, -7.28, 14.7], [3.36, -3.6, 14.75], [5.7, -5.77, 15.59], [3.39, -3.88, 16.27], [5.67, -6.06, 17.11], [1.6, -2.38, 17.17], [-2.69, -7.31, 17.41], [2.5, -3.59, 17.5], [4.23, -6.36, 17.59], [-0.7, -11.29, 17.84], [1.05, -1.13, 17.89], [3.39, -3.31, 18.73], [1.08, -1.42, 19.42], [3.36, -3.66, 20.21], [6.13, -6.44, 20.2], [4.26, -4.84, 20.51], [-2.1, -7.53, 20.6], [1.95, -3.94, 20.73], [-3.01, -8.86, 21.17], [-1.24, -11.68, 21.01], [-5.93, -7.12, 21.81], [5.73, -5.55, 22.5], [-5.73, -7.54, 23.28], [3.87, -4.07, 23.19], [2.07, -2.35, 23.19], [4.89, -5.15, 23.78], [-2.52, -8.08, 23.64], [4.01, -6.44, 24.12], [-3.39, -9.12, 22.95], [-1.24, -11.15, 24.91], [1.21, -11.38, 6.92], [1.13, -6.93, 8.24], [-0.56, -9.66, 7.69], [2.04, -8.08, 7.97], [0.36, -10.92, 7.97], [-0.3, -7.26, 8.41], [-3.02, -5.57, 8.47], [-1.18, -8.56, 8.49], [1.1, -10.59, 9.34], [-1.28, -8.89, 10.0], [1.07, -10.95, 10.82], [1.61, -7.29, 10.85], [-4.96, -5.72, 11.1], [2.48, -8.54, 11.24], [-0.34, -11.29, 11.34], [1.57, -9.72, 11.62], [-3.54, -6.03, 11.62], [-1.22, -8.24, 12.45], [-3.53, -6.35, 13.13], [-1.25, -8.52, 13.97], [1.6, -11.31, 14.02], [-0.38, -9.77, 14.27], [-4.42, -6.06, 14.36], [1.93, -8.82, 14.45], [-0.7, -7.28, 14.7], [1.05, -10.07, 14.75], [-3.53, -5.77, 15.59], [1.08, -10.36, 16.27], [-3.56, -6.06, 17.11], [-0.7, -8.85, 17.17], [1.93, -7.31, 17.41], [0.2, -10.07, 17.5], [-4.99, -6.36, 17.59], [-3.01, -4.81, 17.84], [-1.25, -7.6, 17.89], [1.08, -9.78, 18.73], [-1.22, -7.89, 19.42], [1.05, -10.15, 20.2], [-3.09, -6.45, 20.21], [-4.96, -4.86, 20.5], [2.52, -7.56, 20.61], [-0.36, -10.42, 20.73], [1.61, -8.88, 21.17], [-3.53, -5.18, 21.0], [-1.22, -7.11, 21.77], [-3.45, -5.55, 22.49], [-1.11, -7.59, 23.23], [1.59, -10.56, 23.17], [-0.23, -8.87, 23.14], [-4.28, -5.14, 23.77], [2.07, -8.07, 23.62], [-5.13, -6.44, 24.13], [1.24, -9.14, 22.93], [-3.49, -4.59, 24.86], [4.94, -5.28, 37.88], [-3.71, -8.5, 37.31], [3.21, -5.98, 35.94], [-1.99, -10.12, 35.75], [4.93, -7.6, 34.42], [3.2, -4.34, 33.81], [3.2, -8.13, 31.02], [4.94, -4.95, 30.39], [4.94, -7.46, 29.08], [3.2, -3.33, 28.9], [3.21, -5.87, 27.52], [-1.99, -9.09, 26.97], [1.48, -5.28, 37.88], [-0.25, -2.03, 37.31], [-0.25, -5.98, 35.94], [1.47, -3.64, 35.75], [1.47, -7.6, 34.42], [-0.26, -4.34, 33.81], [-0.25, -8.14, 31.03], [1.47, -4.95, 30.4], [1.47, -7.47, 29.06], [-0.26, -3.33, 28.91], [-0.28, -5.87, 27.56], [1.47, -2.62, 26.97], [-5.44, -5.28, 37.88], [-0.25, -8.5, 37.31], [-0.25, -12.45, 35.94], [1.47, -10.12, 35.75], [-5.45, -7.6, 34.42], [-0.26, -10.81, 33.81], [-0.28, -1.68, 31.05], [1.47, -11.42, 30.4], [-5.45, -7.47, 29.12], [-0.26, -9.8, 28.89], [-0.25, -12.35, 27.55], [1.46, -9.15, 26.93], [-1.98, -5.28, 37.88], [3.2, -8.5, 37.31], [-3.71, -5.98, 35.94], [-1.99, -3.64, 35.75], [-1.99, -7.6, 34.42], [-3.72, -4.34, 33.81], [-3.72, -8.16, 31.06], [-2.0, -4.94, 30.4], [-2.0, -7.47, 29.11], [3.19, -9.8, 28.89], [-3.73, -5.88, 27.58], [-1.99, -2.64, 26.95]], "relaxed_positions_A": [[-1.09, -4.91, 6.92], [5.74, -6.93, 8.24], [-2.87, -3.19, 7.69], [-0.26, -1.61, 7.97], [-1.95, -4.44, 7.97], [4.32, -7.26, 8.41], [1.59, -5.57, 8.47], [3.43, -8.56, 8.49], [-1.21, -4.11, 9.34], [3.33, -8.89, 10.0], [-1.24, -4.47, 10.82], [-0.69, -0.82, 10.85], [-0.34, -5.72, 11.1], [0.18, -2.07, 11.24], [-2.65, -4.81, 11.34], [-0.74, -3.24, 11.62], [1.07, -6.03, 11.62], [3.39, -8.24, 12.45], [1.08, -6.35, 13.13], [3.36, -8.52, 13.97], [-0.7, -4.84, 14.02], [-2.69, -3.3, 14.27], [0.2, -6.06, 14.36], [-0.38, -2.35, 14.45], [3.91, -7.28, 14.7], [-1.25, -3.6, 14.75], [1.08, -5.77, 15.59], [-1.22, -3.88, 16.27], [1.05, -6.06, 17.11], [3.91, -8.85, 17.17], [-0.38, -0.83, 17.41], [-2.11, -3.59, 17.5], [-0.38, -6.36, 17.59], [1.6, -4.81, 17.84], [3.36, -7.6, 17.89], [-1.22, -3.31, 18.73], [3.39, -7.89, 19.42], [-1.26, -3.6, 20.25], [1.57, -6.4, 20.27], [-0.38, -4.84, 20.53], [0.17, -1.12, 20.63], [-2.69, -3.91, 20.73], [-0.7, -2.36, 21.0], [1.04, -5.16, 21.03], [3.36, -7.24, 21.85], [1.05, -5.48, 22.52], [3.47, -7.58, 23.36], [-0.59, -3.99, 23.75], [-2.54, -2.38, 23.48], [0.42, -5.23, 23.95], [-0.26, -1.48, 24.05], [-0.59, -6.44, 24.16], [-1.2, -2.68, 24.05], [1.44, -5.01, 24.95], [3.52, -4.91, 6.92], [-3.48, -6.93, 8.24], [1.74, -3.19, 7.69], [-2.57, -8.08, 7.97], [2.66, -4.44, 7.97], [-4.91, -7.26, 8.41], [-0.72, -12.04, 8.47], [1.13, -2.09, 8.49], [3.4, -4.11, 9.34], [1.03, -2.42, 10.0], [3.38, -4.47, 10.82], [-3.0, -7.29, 10.85], [4.27, -5.72, 11.1], [-2.13, -8.54, 11.24], [1.96, -4.81, 11.34], [-3.04, -9.72, 11.62], [5.69, -6.03, 11.62], [1.08, -1.76, 12.45], [5.7, -6.35, 13.13], [1.05, -2.05, 13.97], [3.91, -4.84, 14.02], [1.93, -3.3, 14.27], [4.81, -6.06, 14.36], [-2.69, -8.82, 14.45], [-5.31, -7.28, 14.7], [3.36, -3.6, 14.75], [5.7, -5.77, 15.59], [3.39, -3.88, 16.27], [5.67, -6.06, 17.11], [1.6, -2.38, 17.17], [-2.69, -7.31, 17.41], [2.5, -3.59, 17.5], [4.23, -6.36, 17.59], [-0.7, -11.29, 17.84], [1.05, -1.13, 17.89], [3.39, -3.31, 18.73], [1.08, -1.42, 19.42], [3.36, -3.62, 20.25], [6.19, -6.4, 20.22], [4.24, -4.85, 20.52], [-2.13, -7.59, 20.62], [1.93, -3.91, 20.74], [-3.01, -8.83, 21.01], [-1.25, -11.65, 21.0], [-5.94, -7.24, 21.9], [5.71, -5.54, 22.48], [-5.81, -7.56, 23.42], [3.93, -4.05, 23.4], [1.98, -2.41, 23.48], [5.0, -5.2, 23.84], [-2.61, -8.0, 23.83], [4.08, -6.45, 24.15], [-3.51, -9.18, 23.64], [-1.0, -11.22, 24.86], [1.21, -11.38, 6.92], [1.13, -6.93, 8.24], [-0.56, -9.66, 7.69], [2.04, -8.08, 7.97], [0.36, -10.92, 7.97], [-0.3, -7.26, 8.41], [-3.02, -5.57, 8.47], [-1.18, -8.56, 8.49], [1.1, -10.59, 9.34], [-1.28, -8.89, 10.0], [1.07, -10.95, 10.82], [1.61, -7.29, 10.85], [-4.96, -5.72, 11.1], [2.48, -8.54, 11.24], [-0.34, -11.29, 11.34], [1.57, -9.72, 11.62], [-3.54, -6.03, 11.62], [-1.22, -8.24, 12.45], [-3.53, -6.35, 13.13], [-1.25, -8.52, 13.97], [1.6, -11.31, 14.02], [-0.38, -9.77, 14.27], [-4.42, -6.06, 14.36], [1.93, -8.82, 14.45], [-0.7, -7.28, 14.7], [1.05, -10.07, 14.75], [-3.53, -5.77, 15.59], [1.08, -10.36, 16.27], [-3.56, -6.06, 17.11], [-0.7, -8.85, 17.17], [1.93, -7.31, 17.41], [0.2, -10.07, 17.5], [-4.99, -6.36, 17.59], [-3.01, -4.81, 17.84], [-1.25, -7.6, 17.89], [1.08, -9.78, 18.73], [-1.22, -7.89, 19.42], [1.06, -10.08, 20.25], [-3.04, -6.41, 20.23], [-4.99, -4.86, 20.52], [2.49, -7.59, 20.63], [-0.37, -10.38, 20.73], [1.62, -8.83, 21.0], [-3.56, -5.17, 21.0], [-1.25, -7.25, 21.85], [-3.51, -5.54, 22.49], [-1.17, -7.56, 23.36], [1.59, -10.53, 23.4], [-0.29, -8.85, 23.52], [-4.24, -5.18, 23.84], [2.06, -8.02, 23.88], [-5.12, -6.44, 24.18], [1.13, -9.19, 23.78], [-3.33, -4.66, 24.84], [5.02, -5.46, 38.06], [-3.63, -8.68, 37.49], [3.29, -6.16, 36.12], [-1.91, -10.29, 35.93], [5.01, -7.78, 34.6], [3.28, -4.52, 33.98], [3.28, -8.28, 31.11], [5.02, -5.11, 30.54], [5.03, -7.61, 29.18], [3.28, -3.5, 29.06], [3.29, -6.0, 27.66], [-1.92, -9.28, 27.12], [1.56, -5.46, 38.06], [-0.17, -2.21, 37.49], [-0.17, -6.16, 36.12], [1.55, -3.82, 35.93], [1.55, -7.78, 34.6], [-0.18, -4.52, 33.98], [-0.16, -8.28, 31.15], [1.54, -5.11, 30.54], [1.54, -7.61, 29.17], [-0.18, -3.49, 29.03], [-0.2, -6.02, 27.67], [1.57, -2.79, 27.12], [-5.36, -5.46, 38.06], [-0.17, -8.68, 37.49], [-0.17, -12.63, 36.12], [1.55, -10.29, 35.93], [-5.37, -7.78, 34.6], [-0.18, -10.99, 33.98], [-0.2, -1.81, 31.16], [1.56, -11.55, 30.54], [-5.36, -7.62, 29.25], [-0.18, -9.97, 29.03], [-0.15, -12.5, 27.67], [1.52, -9.31, 27.06], [-1.9, -5.46, 38.06], [3.29, -8.68, 37.49], [-3.63, -6.16, 36.12], [-1.91, -3.82, 35.93], [-1.91, -7.78, 34.6], [-3.64, -4.52, 33.98], [-3.64, -8.29, 31.19], [-1.92, -5.08, 30.54], [-1.93, -7.62, 29.24], [3.28, -9.97, 28.99], [-3.64, -6.04, 27.68], [-1.88, -2.81, 27.06]], "largest_force_eV_per_A": 0.086}, "notes_on_the_results": {"warnings": ["MoTe₂ has few states at its Fermi level, which its faces, strain or doping can therefore move, and it's calculated without spin–orbit coupling."]}, "run_times": ["structure search with the learned potential PET-MAD and D3 (210 atoms): 763 s on 16 vCPUs (AMD EPYC).", "r²SCAN+rVV10 potentials and edges of a bulk crystal in our DFT code (9 atoms): 5 s on 16 vCPUs (AMD EPYC).", "HSE06 band edges of a bulk crystal in our DFT code (9 atoms): 9 s on 16 vCPUs (AMD EPYC).", "r²SCAN+rVV10 relaxation of a slab in our DFT code, 5 runs (48 to 210 atoms): 42 to 1,199 s each on 16 vCPUs (AMD EPYC, Intel Xeon).", "r²SCAN+rVV10 single point of a slab in our DFT code, 3 runs (162 to 210 atoms): 151 to 1,614 s each on 60 vCPUs (AMD EPYC, Intel Xeon).", "r²SCAN+rVV10 single point of a slab in our DFT code, 2 runs (48 atoms): 63 to 158 s each on 16 vCPUs (Intel Xeon)."]}